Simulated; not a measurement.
{"material": "Fd-3m ZnFe₂O₄(100) on P-4m2 AlGaAs₂(100) [zincblende (110)]", "family": "junctions of semiconductors and insulators", "design": {"substrate": "AlGaAs2", "film": "ZnFe2O4", "fit": 1}, "method": "One abrupt interface between two stoichiometric slabs in vacuum, at 0 K, with the film strained to the substrate. Indices are on the axes of each space group's standard setting. Each crystal was relaxed beforehand in r²SCAN+rVV10 in VASP. The learned potential PET-MAD ranked its faces and endings, and with D3 chose the arrangement, and but for magnetic metals and some other magnets set the film's thinning and inner displacements and each slab's far face, which DFT holds as they are. r²SCAN+rVV10 in our DFT code (PAW, 480 eV, dipole correction) relaxed up to 6 Å on each side of the interface, and the same atoms of each slab alone, for up to three pairs of endings. The values are those of the pair with the highest work of separation less the cost of its two cuts, which is the potential's less what the bare slabs gain in DFT. Band edges are those of the unstrained bulk crystals in HSE06, plus any spin–orbit shift from r²SCAN in VASP, lined up by the atoms' potentials in each slab's middle, and followed to the interface along any field there.", "check_against_measurements": {"summary": "The valence offsets were compared with published measurements on 103 pairs, whatever face was measured, and the conduction offsets on 40, many of them derived from measured gaps. They were 0.91 and 0.93 eV off (root mean square). Half of the valence offsets were within 0.38 eV, but 19 missed by over 1 eV, and the worst by 3.9 eV. Sorted afterwards, those with a face that is said to be made neutral by a partly filled plane, or with a warning of a field, did no better than predicting no change, and those with a gap of over 6 eV were about 1.2 eV off. The work and the dipole are unchecked. About a fifth of the library was added after this comparison: most of its magnets, ordered alloys and semimetals, every crystal of over 24 atoms, and those with Pr, Nd or a noble gas.", "properties": {"valence offset": {"bar": "missed, with a mean error in a change of 0.92 eV, against a bar of 0.35 and 1.76 for predicting no change", "least_change_taken_as_resolved": "0.95 eV"}, "conduction offset": {"bar": "missed, with a mean error in a change of 0.70 eV, against a bar of 0.35 and 1.42 for predicting no change", "least_change_taken_as_resolved": "0.95 eV"}}}, "known_limit": "Our DFT code often warns that a k-mesh, which is shifted off Γ, lacks the crystal's symmetry. For 107 bulk crystals with that warning, the HSE06 gaps were within 0.1 eV of VASP's. Its effect on the slabs is untested.", "warnings": ["HSE06 can miss a magnet's gap by over 1 eV. It makes those of iron(III)'s and chromium(III)'s oxides too wide, and those of manganese(II)'s compounds too narrow.", "Under this face, AlGaAs₂'s ordered cell has planes with unlike shares of Ga and Al, where a random alloy's are alike. So its bare levels and the values belong to this ordering and ending, and needn't be the alloy's.", "AlGaAs₂ is a small ordered cell, which stands for a crystal whose mixed atoms are usually disordered. Its gap and band edges may differ from a random one's by a few tenths of an eV.", "Nothing tests how far the two crystals would react in time, or whether this interface could be grown. Other faces, endings or oxygen contents can give very different values."], "caution": "Some of these results are doubtful; see the notes after them.", "substrate": {"formula": "AlGaAs2", "space_group": "P-4m2", "lattice_lengths_A": [3.996, 3.996, 5.672], "face": "(100)", "cells_in_the_ending": 1, "outer_planes_before_relaxing": "AlAs, GaAs at 2.0 Å", "on_the_relaxed_bare_face": "each element's outermost atom lies at a depth of 0.0 Å for As, 0.7 Å for Al and 2.1 Å for Ga", "hse06_gap_eV": 1.75, "r2scan_rvv10_gap_without_spin_orbit_coupling_eV": 1.46, "spin_orbit_coupling_included": true, "bare_ionisation_energy_eV": 5.4, "bare_electron_affinity_eV": 3.65}, "film": {"formula": "ZnFe2O4", "space_group": "Fd-3m", "lattice_lengths_A": [8.375, 8.375, 8.446], "face": "(100)", "cells_in_the_ending": 1, "outer_planes_before_relaxing": "FeO₂, Zn at 1.1 Å, Fe₂O₄ at 2.2 Å (the cut goes through a plane of Fe₂O₄, and leaves it partly filled, with FeO₂)", "on_the_relaxed_bare_face": "each element's outermost atom lies at a depth of 0.0 Å for O, 0.8 Å for Fe and 1.1 Å for Zn", "space_group_note": "The group is that without the spins. The cell was relaxed in a magnetic order of lower symmetry.", "note": "The lattice lengths are the unstrained crystal's, and the bare levels the strained film's.", "hse06_gap_eV": 2.89, "r2scan_rvv10_gap_without_spin_orbit_coupling_eV": 0.92, "spin_orbit_coupling_included": false, "bare_ionisation_energy_eV": 8.05, "bare_electron_affinity_eV": 5.16}, "fit": "2 cells of ZnFe₂O₄(100) on 3 of AlGaAs₂(100), with [011] along [001], in 68.0 Å² and 226 atoms; the film is strained by +0.8% and −4.7% in the plane and +2.2% along its normal", "values": {"valence_offset_eV": -1.21, "conduction_offset_eV": -0.07, "work_of_separation_J_per_m2": 2.2, "shortest_distance_across_A": 1.73, "interface_dipole_eV": 1.43, "alignment": "between types I and II, as the two conduction edges are nearly level"}, "standard_errors": {"work_of_separation_J_per_m2": 0.01, "valence_offset_eV": 0.34, "conduction_offset_eV": 0.34, "interface_dipole_eV": 0.38, "shortest_distance_across_A": 0.02}, "definitions": {"valence_offset_eV": "The film's valence edge less the substrate's.", "conduction_offset_eV": "The film's conduction edge less the substrate's.", "work_of_separation_J_per_m2": "The energy to part the interface into two relaxed slabs, with the film still strained.", "shortest_distance_across_A": "The shortest distance between an atom of the substrate and one of the film.", "interface_dipole_eV": "How far joining raises the film's levels against the substrate's, from where a common vacuum level puts them.", "standard_errors": "Rough allowances for tied endings, a field in a slab, charge in r²SCAN's bands or a semimetal's gap on the k-mesh. They aren't statistical, and leave out the method's own error."}, "search": ["the learned potential PET-MAD, with D3's dispersion, relaxed 64 placings of 4 pairs of endings, and has a work of separation of 2.21 J/m² for this one", "AlGaAs₂ ends, before relaxing and in one cell of its face, in AlAs, GaAs at 2.0 Å", "ZnFe₂O₄ ends, before relaxing and in one cell of its face, in FeO₂, Zn at 1.1 Å, Fe₂O₄ at 2.2 Å (the cut goes through a plane of Fe₂O₄, and leaves it partly filled, with FeO₂)", "AlGaAs₂'s indices are on its ordered cell's axes, and its (100) is the (110) face of its parent zincblende", "the potential has no spin, and was given Ga in place of Fe"], "other_endings": ["in the same DFT with ZnFe₂O₄ ending in another arrangement of the same planes, which ranks 0.03 J/m² behind: valence offset −1.88 eV, conduction offset −0.74 eV, dipole +0.67 eV and work of separation 2.19 J/m², with a bare ionisation energy of 7.95 eV for ZnFe₂O₄ and O–Al nearest across (its joined cell's furthest atom, of Fe, moved 0.69 Å; less sure, for a field in a slab, charge in r²SCAN's own bands, states deep in a bare slab's gap and a rearranged bare slab)", "in the same DFT with AlGaAs₂ ending in GaAs, AlAs at 2.0 Å and ZnFe₂O₄ ending in another arrangement of the same planes, which ranks 0.74 J/m² behind: valence offset −1.88 eV, conduction offset −0.74 eV, dipole +0.56 eV and work of separation 1.48 J/m², with a bare ionisation energy of 5.51 eV for AlGaAs₂, a bare ionisation energy of 7.95 eV for ZnFe₂O₄ and O–Ga nearest across (its joined cell's furthest atom, of Fe, moved 0.71 Å; less sure, for a field in a slab, charge in r²SCAN's own bands, states deep in a bare slab's gap and a rearranged bare slab)", "another pair of endings ties with the first, in this ranking or in the potential's alone, so its values could have come first"], "bonding": "shortest distance across 1.73 Å (O–Al, the film's atom first); contacts within 1.17 times their covalent radii and 0.7 Å of both atoms' shortest: O–Al 4.4 per nm² at 1.73–1.74 Å, O–As 1.5 per nm² at 1.83 Å, Zn–As 1.5 per nm² at 2.44 Å, Fe–As 2.9 per nm² at 2.46–2.87 Å", "magnetism": ["bulk ZnFe₂O₄ is antiferromagnetic, with 4.1 µB on Fe, which came lowest from 2 collinear starts in VASP's r²SCAN before it was relaxed, by 27 meV for each magnetic atom; longer and non-collinear orders weren't tried, and the real crystal's may differ", "in our DFT code's spheres, which differ from VASP's, its magnetic atoms nearest the interface have 3.2 to 3.4 µB on Fe, against 3.4 µB on Fe at the bare face; inside the slab they have 3.8 µB on Fe", "ZnFe₂O₄'s cells are counted as magnetic ones, and its slab's moments needn't cancel", "ZnFe₂O₄'s edges leave out spin–orbit coupling", "with spins started as in the bulk, the joined cell has 2.0 µB, and its parts 0.0"], "moments_of_the_structures_atoms_bohr_magnetons": [0.0, -0.0, 0.0, 0.0, 0.0, -0.0, 0.0, 0.0, 0.0, 0.0, 0.0, 0.0, 0.0, 0.0, 0.0, 0.0, 0.0, 0.0, 0.0, 0.0, -0.0, -0.0, -0.0, -0.01, -0.0, -0.0, -0.0, -0.0, -0.0, -0.0, -0.0, -0.0, -0.0, -0.0, -0.0, -0.0, -0.0, -0.0, -0.0, -0.0, -0.0, -0.0, -0.0, -0.01, -0.01, -0.0, -0.0, -0.02, -0.0, -0.0, -0.0, -0.0, -0.0, -0.0, -0.0, -0.0, -0.0, -0.0, -0.0, -0.0, -0.0, -0.0, -0.0, -0.0, -0.0, -0.0, -0.0, -0.0, -0.0, -0.01, -0.0, -0.0, 0.25, 3.31, 0.42, 0.01, -0.04, 0.14, 3.77, -3.6, -0.11, 0.09, 0.0, -0.16, 0.05, 3.8, -3.83, -0.1, 0.12, -0.0, -0.11, 0.12, 3.8, -3.8, -0.11, 0.1, 0.0, -0.11, 0.11, 3.82, -3.82, -0.11, 0.11, 0.0, -0.11, 0.11, 3.8, -3.8, -0.11, 0.11, -0.0, -0.11, 0.11, 3.82, -3.82, -0.11, 0.11, 0.0, -0.11, 0.11, 3.8, -3.8, -0.1, 0.11, -0.0, -0.1, 0.11, 3.82, -3.81, -0.12, 0.1, 0.0, -0.09, 0.09, 3.86, -3.84, -0.1, 0.08, -0.0, -0.11, 0.09, 3.76, -3.81, -0.12, -0.0, 0.0, -0.17, -3.2, -0.04, 0.25, 3.31, 0.42, 0.01, -0.04, 0.14, 3.77, -3.6, -0.11, 0.09, 0.0, -0.16, 0.05, 3.8, -3.83, -0.1, 0.12, -0.0, -0.11, 0.12, 3.8, -3.8, -0.11, 0.1, 0.0, -0.11, 0.11, 3.82, -3.82, -0.11, 0.11, 0.0, -0.11, 0.11, 3.8, -3.8, -0.11, 0.11, -0.0, -0.11, 0.11, 3.82, -3.82, -0.11, 0.11, 0.0, -0.11, 0.11, 3.8, -3.8, -0.1, 0.1, 0.0, -0.11, 0.11, 3.81, -3.82, -0.11, 0.12, 0.0, -0.1, 0.1, 3.83, -3.77, -0.05, 0.18, -0.0, -0.05, 0.13, 3.7, -3.64, -0.07, 0.06, 0.0, -0.18, -3.39, -0.05], "structure": {"cell_A": [[0.0, 5.672, 0.0], [-11.988, 0.0, 0.0], [0.0, 0.0, 60.48]], "symbols": "Ga As Al As Ga As Al As Ga As Al As Ga As Al As Ga As Al As Ga As Al As Ga As Al As Ga As Al As Ga As Al As Ga As Al As Ga As Al As Ga As Al As Ga As Al As Ga As Al As Ga As Al As Ga As Al As Ga As Al As Ga As Al As O Fe O Zn O O Fe Fe O O Zn O O Fe Fe O O Zn O O Fe Fe O O Zn O O Fe Fe O O Zn O O Fe Fe O O Zn O O Fe Fe O O Zn O O Fe Fe O O Zn O O Fe Fe O O Zn O O Fe Fe O O Zn O O Fe Fe O O Zn O Fe O O Fe O Zn O O Fe Fe O O Zn O O Fe Fe O O Zn O O Fe Fe O O Zn O O Fe Fe O O Zn O O Fe Fe O O Zn O O Fe Fe O O Zn O O Fe Fe O O Zn O O Fe Fe O O Zn O O Fe Fe O O Zn O O Fe Fe O O Zn O Fe O", "substrate_atoms": 72, "positions_from_the_learned_potential_A": [[-7.99, 5.25, 7.33], [-6.0, 4.08, 6.64], [-5.99, 2.85, 8.77], [-7.99, 1.43, 8.89], [-7.99, 5.65, 10.89], [-5.99, 4.22, 10.85], [-5.99, 2.84, 12.87], [-7.99, 1.42, 12.87], [-7.99, 0.0, 14.87], [-5.99, 4.25, 14.87], [-5.99, 2.84, 16.86], [-7.99, 1.42, 16.86], [-7.99, 0.0, 18.86], [-5.99, 4.25, 18.86], [-5.99, 2.84, 20.86], [-7.99, 1.42, 20.86], [-7.99, 0.0, 22.86], [-5.99, 4.25, 22.86], [-5.99, 2.81, 24.82], [-8.0, 1.43, 24.87], [-7.94, 5.62, 26.82], [-5.97, 4.18, 26.83], [-5.98, 2.84, 28.88], [-7.93, 1.36, 28.84], [-4.0, 5.25, 7.33], [-2.0, 4.08, 6.64], [-2.0, 2.85, 8.77], [-4.0, 1.43, 8.89], [-3.99, 5.65, 10.89], [-2.0, 4.22, 10.85], [-2.0, 2.84, 12.87], [-4.0, 1.42, 12.87], [-4.0, 0.0, 14.87], [-2.0, 4.25, 14.87], [-2.0, 2.84, 16.86], [-4.0, 1.42, 16.86], [-4.0, 0.0, 18.86], [-2.0, 4.25, 18.86], [-2.0, 2.84, 20.86], [-4.0, 1.42, 20.86], [-4.0, 0.0, 22.86], [-2.0, 4.25, 22.86], [-1.99, 2.86, 24.86], [-3.98, 1.43, 24.84], [-4.0, 5.64, 26.77], [-1.98, 4.24, 26.91], [-2.19, 2.93, 28.98], [-4.04, 1.3, 28.81], [-0.0, 5.25, 7.33], [-9.99, 4.08, 6.64], [-9.99, 2.85, 8.77], [-0.0, 1.43, 8.89], [-11.98, 5.65, 10.89], [-9.99, 4.22, 10.85], [-9.99, 2.84, 12.87], [0.0, 1.42, 12.87], [0.0, 0.0, 14.87], [-9.99, 4.25, 14.87], [-9.99, 2.84, 16.86], [0.0, 1.42, 16.86], [0.0, 0.0, 18.86], [-9.99, 4.25, 18.86], [-9.99, 2.84, 20.86], [0.0, 1.42, 20.86], [0.0, 0.0, 22.86], [-9.99, 4.25, 22.86], [-9.99, 2.87, 24.87], [-11.99, 1.45, 24.83], [-0.02, 0.09, 26.83], [-10.01, 4.32, 26.88], [-9.78, 2.94, 28.88], [-11.97, 1.69, 28.75], [-4.09, 2.04, 53.84], [-9.11, 0.68, 53.42], [-8.02, 5.0, 53.52], [-10.45, 3.06, 52.33], [-6.2, 0.69, 51.53], [-8.89, 0.75, 51.47], [-7.46, 4.91, 51.7], [-7.46, 2.01, 51.17], [-8.79, 3.48, 51.29], [-6.11, 3.48, 51.41], [-4.6, 0.73, 50.42], [-7.45, 2.28, 49.3], [-7.46, 4.86, 49.44], [-5.98, 3.61, 49.31], [-8.96, 3.62, 49.32], [-4.49, 4.88, 49.22], [-10.48, 2.3, 49.23], [-7.47, 0.67, 48.2], [-9.11, 3.65, 47.31], [-5.83, 3.53, 47.31], [-4.47, 2.17, 47.22], [-4.47, 5.01, 47.22], [-5.83, 0.69, 47.13], [-9.11, 0.81, 47.13], [-7.47, 3.59, 46.2], [-10.53, 5.13, 45.16], [-4.4, 2.05, 45.16], [-8.97, 0.75, 45.08], [-5.97, 0.75, 45.08], [-7.4, 2.05, 45.0], [-7.54, 5.13, 45.0], [-4.47, 3.59, 43.96], [-6.11, 0.81, 43.03], [-8.83, 0.69, 43.03], [-7.47, 5.01, 42.94], [-7.47, 2.17, 42.94], [-8.83, 3.53, 42.85], [-6.11, 3.65, 42.85], [-4.47, 0.75, 41.92], [-7.54, 2.29, 40.88], [-7.4, 4.89, 40.88], [-5.97, 3.59, 40.8], [-8.97, 3.59, 40.8], [-4.4, 4.89, 40.72], [-10.53, 2.29, 40.72], [-7.47, 0.75, 39.68], [-9.11, 3.65, 38.75], [-5.83, 3.53, 38.75], [-4.47, 2.17, 38.66], [-4.47, 5.01, 38.66], [-5.83, 0.69, 38.57], [-9.11, 0.81, 38.57], [-7.47, 3.59, 37.64], [-10.53, 5.13, 36.6], [-4.4, 2.05, 36.6], [-8.97, 0.75, 36.52], [-5.97, 0.75, 36.52], [-7.4, 2.05, 36.44], [-7.54, 5.13, 36.44], [-4.49, 3.59, 35.42], [-6.11, 0.76, 34.5], [-8.79, 0.78, 34.52], [-7.46, 5.01, 34.4], [-7.43, 2.2, 34.43], [-8.81, 3.58, 34.26], [-6.1, 3.61, 34.24], [-4.48, 0.87, 33.41], [-7.46, 2.3, 32.3], [-7.48, 4.87, 32.35], [-5.92, 3.59, 32.21], [-9.0, 3.52, 32.24], [-4.38, 5.0, 32.17], [-10.51, 2.3, 32.27], [-7.71, 0.73, 31.22], [-9.43, 3.9, 30.29], [-10.04, 0.02, 30.63], [-5.78, 3.96, 30.22], [-10.09, 2.04, 53.84], [-3.12, 0.68, 53.42], [-2.03, 5.0, 53.52], [-4.45, 3.06, 52.33], [-0.21, 0.69, 51.53], [-2.89, 0.75, 51.47], [-1.47, 4.91, 51.7], [-1.47, 2.01, 51.17], [-2.8, 3.48, 51.29], [-0.12, 3.48, 51.41], [-10.59, 0.73, 50.42], [-1.46, 2.28, 49.3], [-1.46, 4.86, 49.44], [-11.97, 3.61, 49.31], [-2.97, 3.62, 49.32], [-10.48, 4.88, 49.22], [-4.48, 2.3, 49.23], [-1.48, 0.67, 48.2], [-3.12, 3.65, 47.31], [-11.82, 3.53, 47.31], [-10.47, 2.17, 47.22], [-10.47, 5.01, 47.22], [-11.82, 0.69, 47.13], [-3.12, 0.81, 47.13], [-1.48, 3.59, 46.2], [-4.54, 5.13, 45.16], [-10.4, 2.05, 45.16], [-2.97, 0.75, 45.08], [-11.97, 0.75, 45.08], [-1.41, 2.05, 45.0], [-1.54, 5.13, 45.0], [-10.47, 3.59, 43.96], [-0.12, 0.81, 43.03], [-2.83, 0.69, 43.03], [-1.48, 5.01, 42.94], [-1.48, 2.17, 42.94], [-2.83, 3.53, 42.85], [-0.12, 3.65, 42.85], [-10.47, 0.75, 41.92], [-1.54, 2.29, 40.88], [-1.41, 4.89, 40.88], [-11.97, 3.59, 40.8], [-2.97, 3.59, 40.8], [-10.4, 4.89, 40.72], [-4.54, 2.29, 40.72], [-1.48, 0.75, 39.68], [-3.12, 3.65, 38.75], [-11.82, 3.53, 38.75], [-10.47, 2.17, 38.66], [-10.47, 5.01, 38.66], [-11.82, 0.69, 38.57], [-3.12, 0.81, 38.57], [-1.48, 3.59, 37.64], [-4.54, 5.13, 36.6], [-10.4, 2.05, 36.6], [-2.97, 0.75, 36.52], [-11.97, 0.75, 36.52], [-1.41, 2.05, 36.44], [-1.54, 5.13, 36.44], [-10.38, 3.59, 35.46], [-0.15, 0.75, 34.53], [-2.84, 0.76, 34.52], [-1.51, 4.99, 34.49], [-1.5, 2.17, 34.5], [-2.84, 3.58, 34.29], [-0.12, 3.57, 34.44], [-10.46, 0.84, 33.58], [-1.41, 2.3, 32.38], [-1.39, 4.81, 32.49], [-11.87, 3.57, 32.56], [-2.96, 3.55, 32.28], [-10.53, 4.95, 32.35], [-4.45, 2.38, 32.22], [-0.99, 0.7, 31.53], [-2.78, 3.93, 30.3], [-4.28, 5.12, 30.3], [-11.83, 0.35, 30.04]], "relaxed_positions_A": [[-7.99, 5.25, 7.33], [-6.0, 4.08, 6.64], [-5.99, 2.85, 8.77], [-7.99, 1.43, 8.89], [-7.99, 5.65, 10.89], [-5.99, 4.22, 10.85], [-5.99, 2.84, 12.87], [-7.99, 1.42, 12.87], [-7.99, 0.0, 14.87], [-5.99, 4.25, 14.87], [-5.99, 2.84, 16.86], [-7.99, 1.42, 16.86], [-7.99, 0.0, 18.86], [-5.99, 4.25, 18.86], [-5.99, 2.84, 20.86], [-7.99, 1.42, 20.86], [-7.99, 0.0, 22.86], [-5.99, 4.25, 22.86], [-6.0, 2.81, 24.84], [-8.0, 1.41, 24.89], [-7.95, 5.6, 26.86], [-5.99, 4.15, 26.87], [-6.01, 2.76, 28.93], [-8.01, 1.23, 28.96], [-4.0, 5.25, 7.33], [-2.0, 4.08, 6.64], [-2.0, 2.85, 8.77], [-4.0, 1.43, 8.89], [-3.99, 5.65, 10.89], [-2.0, 4.22, 10.85], [-2.0, 2.84, 12.87], [-4.0, 1.42, 12.87], [-4.0, 0.0, 14.87], [-2.0, 4.25, 14.87], [-2.0, 2.84, 16.86], [-4.0, 1.42, 16.86], [-4.0, 0.0, 18.86], [-2.0, 4.25, 18.86], [-2.0, 2.84, 20.86], [-4.0, 1.42, 20.86], [-4.0, 0.0, 22.86], [-2.0, 4.25, 22.86], [-2.01, 2.85, 24.87], [-4.0, 1.41, 24.85], [-4.03, 5.65, 26.83], [-1.99, 4.28, 26.86], [-2.23, 2.92, 28.9], [-4.04, 1.28, 28.88], [-0.0, 5.25, 7.33], [-9.99, 4.08, 6.64], [-9.99, 2.85, 8.77], [-0.0, 1.43, 8.89], [-11.98, 5.65, 10.89], [-9.99, 4.22, 10.85], [-9.99, 2.84, 12.87], [0.0, 1.42, 12.87], [0.0, 0.0, 14.87], [-9.99, 4.25, 14.87], [-9.99, 2.84, 16.86], [0.0, 1.42, 16.86], [0.0, 0.0, 18.86], [-9.99, 4.25, 18.86], [-9.99, 2.84, 20.86], [0.0, 1.42, 20.86], [0.0, 0.0, 22.86], [-9.99, 4.25, 22.86], [-9.99, 2.85, 24.87], [-11.99, 1.45, 24.82], [-0.03, 0.1, 26.84], [-10.02, 4.3, 26.87], [-9.75, 2.93, 28.88], [-11.98, 1.76, 28.73], [-4.08, 2.01, 53.95], [-9.1, 0.66, 53.54], [-8.01, 4.97, 53.63], [-10.44, 3.03, 52.45], [-6.19, 0.66, 51.65], [-8.88, 0.73, 51.59], [-7.45, 4.89, 51.82], [-7.45, 1.99, 51.29], [-8.78, 3.45, 51.41], [-6.1, 3.46, 51.52], [-4.58, 0.71, 50.53], [-7.44, 2.26, 49.42], [-7.44, 4.83, 49.56], [-5.96, 3.59, 49.42], [-8.95, 3.6, 49.43], [-4.47, 4.86, 49.34], [-10.46, 2.28, 49.35], [-7.46, 0.65, 48.31], [-9.1, 3.63, 47.42], [-5.82, 3.51, 47.43], [-4.46, 2.15, 47.34], [-4.46, 4.98, 47.34], [-5.82, 0.67, 47.25], [-9.1, 0.79, 47.25], [-7.46, 3.57, 46.32], [-10.52, 5.11, 45.27], [-4.39, 2.03, 45.27], [-8.95, 0.73, 45.2], [-5.96, 0.73, 45.2], [-7.39, 2.03, 45.12], [-7.52, 5.11, 45.12], [-4.46, 3.57, 44.08], [-6.1, 0.79, 43.15], [-8.81, 0.67, 43.15], [-7.46, 4.98, 43.06], [-7.46, 2.15, 43.06], [-8.81, 3.5, 42.97], [-6.1, 3.63, 42.97], [-4.46, 0.73, 42.04], [-7.52, 2.27, 40.99], [-7.39, 4.86, 41.0], [-5.96, 3.57, 40.92], [-8.96, 3.57, 40.92], [-4.39, 4.86, 40.84], [-10.52, 2.27, 40.84], [-7.46, 0.73, 39.8], [-9.1, 3.63, 38.87], [-5.82, 3.51, 38.87], [-4.46, 2.15, 38.78], [-4.46, 4.98, 38.78], [-5.82, 0.67, 38.69], [-9.1, 0.79, 38.69], [-7.46, 3.57, 37.76], [-10.52, 5.11, 36.71], [-4.39, 2.03, 36.72], [-8.95, 0.73, 36.64], [-5.96, 0.73, 36.64], [-7.39, 2.03, 36.56], [-7.52, 5.11, 36.56], [-4.46, 3.57, 35.51], [-6.07, 0.73, 34.61], [-8.82, 0.75, 34.61], [-7.44, 4.98, 34.45], [-7.43, 2.18, 34.5], [-8.85, 3.56, 34.32], [-6.05, 3.57, 34.35], [-4.46, 0.82, 33.49], [-7.42, 2.24, 32.38], [-7.46, 4.86, 32.44], [-5.86, 3.54, 32.27], [-8.97, 3.47, 32.24], [-4.41, 4.99, 32.28], [-10.45, 2.24, 32.26], [-7.62, 0.67, 31.3], [-9.25, 3.87, 30.25], [-10.04, -0.1, 30.5], [-5.83, 3.88, 30.25], [-10.07, 2.01, 53.95], [-3.11, 0.66, 53.54], [-2.02, 4.97, 53.63], [-4.44, 3.03, 52.45], [-0.2, 0.66, 51.65], [-2.88, 0.73, 51.59], [-1.45, 4.89, 51.82], [-1.45, 1.99, 51.29], [-2.79, 3.45, 51.41], [-0.11, 3.46, 51.52], [-10.58, 0.71, 50.53], [-1.44, 2.26, 49.42], [-1.45, 4.83, 49.56], [-11.96, 3.59, 49.42], [-2.95, 3.6, 49.43], [-10.47, 4.86, 49.34], [-4.47, 2.28, 49.35], [-1.46, 0.65, 48.31], [-3.1, 3.63, 47.42], [-11.81, 3.51, 47.43], [-10.45, 2.15, 47.34], [-10.45, 4.98, 47.34], [-11.81, 0.67, 47.25], [-3.1, 0.79, 47.25], [-1.46, 3.57, 46.32], [-4.53, 5.11, 45.27], [-10.38, 2.03, 45.27], [-2.96, 0.73, 45.2], [-11.95, 0.73, 45.2], [-1.39, 2.03, 45.12], [-1.53, 5.11, 45.12], [-10.45, 3.57, 44.08], [-0.11, 0.79, 43.15], [-2.82, 0.67, 43.15], [-1.46, 4.98, 43.06], [-1.46, 2.15, 43.06], [-2.82, 3.5, 42.97], [-0.11, 3.63, 42.97], [-10.45, 0.73, 42.04], [-1.53, 2.27, 40.99], [-1.39, 4.86, 41.0], [-11.95, 3.57, 40.92], [-2.96, 3.57, 40.92], [-10.38, 4.86, 40.84], [-4.53, 2.27, 40.84], [-1.46, 0.73, 39.8], [-3.1, 3.63, 38.87], [-11.81, 3.51, 38.87], [-10.45, 2.15, 38.78], [-10.45, 4.98, 38.78], [-11.81, 0.67, 38.69], [-3.1, 0.79, 38.69], [-1.46, 3.57, 37.76], [-4.53, 5.11, 36.71], [-10.38, 2.03, 36.72], [-2.96, 0.73, 36.64], [-11.95, 0.73, 36.64], [-1.39, 2.03, 36.56], [-1.53, 5.11, 36.56], [-10.37, 3.57, 35.55], [-0.09, 0.71, 34.62], [-2.86, 0.74, 34.62], [-1.52, 4.96, 34.54], [-1.5, 2.16, 34.51], [-2.84, 3.55, 34.4], [-0.02, 3.54, 34.48], [-10.45, 0.78, 33.58], [-1.36, 2.24, 32.43], [-1.37, 4.8, 32.54], [-11.82, 3.53, 32.59], [-2.96, 3.53, 32.21], [-10.5, 4.96, 32.28], [-4.43, 2.31, 32.28], [-0.99, 0.65, 31.55], [-2.68, 3.91, 30.25], [-4.29, 5.01, 30.37], [-11.85, 0.49, 30.04]], "largest_force_eV_per_A": 0.049}, "notes_on_the_results": {"warnings": ["ZnFe₂O₄'s bare levels, and so the dipole, are those of its partly filled plane, and may be far from a real surface's. So may the line-up, where the crystals hardly bond.", "The joined cell has rearranged, moving an atom of O in ZnFe₂O₄ by 2.5 Å, and another search could end elsewhere.", "Alone, the slab of ZnFe₂O₄ has rearranged, moving an atom of O by 1.5 Å. Its bare levels are that slab's, and the work is measured against it."]}, "run_times": ["structure search with the learned potential PET-MAD and D3 (226 atoms): 623 s on 16 vCPUs (AMD EPYC).", "r²SCAN+rVV10 potentials and edges of a bulk crystal in our DFT code, 2 runs (4 to 14 atoms): 7 to 14 s each on 16 vCPUs (AMD EPYC, Intel Xeon).", "HSE06 band edges of a bulk crystal in our DFT code, 2 runs (4 to 14 atoms): 9 to 39 s each on 16 vCPUs (AMD EPYC, Intel Xeon).", "r²SCAN+rVV10 relaxation of a slab in our DFT code, 4 runs (226 atoms): 1,867 to 3,663 s each on 60 vCPUs (Intel Xeon).", "r²SCAN+rVV10 single point of a slab in our DFT code, 3 runs (226 atoms): 522 to 777 s each on 60 vCPUs (Intel Xeon).", "r²SCAN+rVV10 relaxation of a slab in our DFT code, 4 runs (72 to 154 atoms): 64 to 1,974 s each on 16 vCPUs (Intel Xeon).", "r²SCAN+rVV10 single point of a slab in our DFT code, 4 runs (72 to 154 atoms): 81 to 240 s each on 16 vCPUs (AMD EPYC, Intel Xeon)."]}